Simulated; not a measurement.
{"formula": "ThPaN3", "space_group": "Pnma", "property": "Bader charges", "method": {"name": "r²SCAN, with Bader's analysis of the density", "program": "our DFT code", "known_error": "In our tests on over 100 crystals, our DFT code's and VASP's mean charges of an element differed by 0.01 e in the median, and by about 0.3 e at most, in perchlorates, where our DFT code's match a calculation with all the electrons."}, "notes": ["A Bader charge is not an oxidation state: in a salt it's usually smaller, and in an alloy it also counts how the atoms share the space.", "Our own script averages the atoms' charges, and gives any maximum of the density on a bond between two like atoms of a non-metal or metalloid to those atoms.", "The values leave out spin–orbit coupling.", "The remaining notes are on the crystal's structure and ground state.", "Few compounds of Pa have been made, so a missing competing phase is likelier than usual.", "The gap in r²SCAN is typically 20 to 30% too narrow, by our tests.", "With spin–orbit coupling a gap in r²SCAN is usually too narrow, so it needn't be nearer the real one than the gap without."], "values": {"mean_charges_e": {"Th": 2.46, "Pa": 2.57, "N": -1.67}, "mean_basin_volumes_Å3": {"Th": 19.2, "Pa": 16.1, "N": 14.5}}, "structure": {"cell": {"a": 6.088, "b": 8.726, "c": 5.944}, "sites": [["Th", "4c", 0.0434, 0.25, 0.4878], ["Pa", "4a", 0, 0, 0], ["N", "4c", 0.4378, 0.25, 0.6308], ["N", "8d", 0.192, 0.5707, 0.696]], "relaxed_in": "r²SCAN", "starting_structure": "a guess, made by putting other elements into another crystal's structure, and relaxing or resizing it with learned potentials"}, "ground_state": {"method": "r²SCAN", "program": "our DFT code", "energy_above_hull_meV_per_atom": 0, "magnetic_order": "none"}, "run_times": {"this_property": ["Our DFT code, r²SCAN single point with Bader charges (20 atoms, 144 k-points): 71 s on 4 vCPUs (Intel Xeon)."]}}